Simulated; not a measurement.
{"material": "amorphous Si₄₈Ta₃₁Al₁₂Ti₉ oxide", "family": "silicate, aluminate and oxynitride glasses", "design": {"Al": 12, "Mg": 0, "Sr": 0, "La": 0, "Y": 0, "Sc": 0, "Ta": 31, "Ti": 9, "nitrogen": 0}, "nominal_atomic_percent": {"Si": 15.51, "Ta": 10.02, "Al": 3.88, "Ti": 2.91, "O": 67.69}, "method": "One small cell of this glass, which a learned potential quenched from the melt. r²SCAN in the DFT code relaxed the atoms without spin, in a cell whose volume the potential had set, and HSE06 was run on the result. A gap lies between a cell's highest filled and lowest empty levels at Γ, so tail and defect states count. The formation energy is from the elements' crystals and O₂ and N₂ molecules, with no correction. The quench is many orders of magnitude faster than any real melt's, and the glass has no hydrogen or pores, so a deposited film may be denser or lighter. This composition may crystallise or unmix when it is really melted.", "check_against_measurements": "None of these values has been checked against measurements.", "atoms_in_the_cell": {"Al": 4, "O": 54, "Si": 12, "Ta": 8, "Ti": 2}, "shows_crystalline_order": false, "formation_energy_ev_per_atom": -2.965, "r2scan_gap_ev": 3.306, "hse06_gap_ev": 4.616, "relaxation": {"converged": true, "steps": 9, "energy_change_ev": -0.25, "largest_force_left_ev_per_angstrom": 0.049}, "structure_from_the_learned_potential": {"cubic_cell_side_angstrom": 10.75, "positions_angstrom": {"Al": [[8.608, 4.772, 4.772], [2.188, 5.668, 10.238], [9.571, 3.641, 1.752], [7.137, 4.772, 2.379]], "O": [[5.688, 3.292, 10.417], [1.439, 1.632, 9.559], [6.358, 9.835, 8.509], [8.293, 3.818, 6.152], [6.915, 9.18, 0.908], [9.37, 6.368, 5.01], [8.906, 8.823, 9.908], [1.079, 9.574, 10.174], [2.156, 6.381, 8.579], [9.568, 0.476, 4.868], [1.037, 6.868, 5.985], [10.543, 10.374, 2.05], [10.372, 5.093, 1.487], [7.147, 1.129, 0.297], [8.656, 3.987, 3.241], [1.199, 10.288, 7.771], [0.654, 6.712, 3.287], [10.532, 2.25, 1.352], [5.5, 4.332, 2.067], [7.73, 6.641, 9.669], [6.51, 9.8, 5.713], [0.254, 4.906, 7.508], [10.482, 8.771, 4.564], [7.408, 1.358, 7.086], [9.752, 7.635, 1.404], [3.684, 4.993, 0.103], [1.168, 4.214, 9.916], [10.644, 7.606, 8.204], [2.692, 3.283, 7.44], [9.892, 0.401, 9.995], [0.053, 2.045, 7.189], [3.712, 1.743, 5.516], [7.419, 7.32, 6.925], [9.393, 10.09, 7.326], [5.312, 2.923, 7.172], [5.12, 0.271, 1.681], [2.941, 0.987, 3.076], [3.879, 9.448, 9.491], [1.515, 0.38, 5.205], [7.937, 2.897, 9.202], [7.053, 5.597, 4.254], [1.457, 6.724, 0.685], [7.949, 3.609, 0.988], [8.057, 8.517, 3.81], [5.466, 7.383, 8.728], [7.771, 0.105, 2.647], [5.396, 7.745, 4.828], [3.758, 2.588, 1.218], [2.575, 0.38, 0.596], [6.587, 5.078, 7.919], [3.954, 10.012, 4.66], [3.698, 0.976, 8.071], [7.359, 6.351, 1.638], [4.343, 8.963, 6.986]], "Si": [[6.83, 6.599, 8.328], [7.178, 2.698, 10.623], [0.056, 7.186, 4.719], [6.72, 10.744, 1.394], [4.989, 9.173, 5.531], [3.673, 1.048, 1.64], [3.006, 0.588, 4.624], [3.882, 2.232, 7.044], [4.625, 3.902, 0.782], [5.011, 8.905, 8.473], [0.235, 6.542, 1.69], [0.886, 6.441, 7.588]], "Ta": [[9.343, 10.015, 3.486], [1.035, 3.317, 8.307], [0.403, 0.706, 0.53], [8.045, 7.673, 0.524], [7.152, 3.288, 7.51], [7.245, 7.335, 4.986], [10.348, 9.353, 8.936], [2.474, 10.73, 9.192]], "Ti": [[0.062, 0.447, 6.322], [7.491, 10.385, 7.191]]}}, "structure_relaxed_by_dft": {"cubic_cell_side_angstrom": 10.75, "positions_angstrom": {"Al": [[8.593, 4.769, 4.787], [2.263, 5.694, 10.227], [9.57, 3.643, 1.739], [7.134, 4.757, 2.37]], "O": [[5.704, 3.284, 10.411], [1.371, 1.62, 9.535], [6.329, 9.867, 8.481], [8.284, 3.814, 6.183], [6.905, 9.169, 0.891], [9.387, 6.337, 5.019], [8.882, 8.798, 9.861], [1.048, 9.628, 10.174], [2.19, 6.374, 8.555], [9.536, 0.465, 4.9], [1.059, 6.862, 5.962], [10.526, 10.407, 2.104], [10.337, 5.103, 1.43], [7.157, 1.115, 0.306], [8.645, 3.986, 3.246], [1.19, 10.292, 7.784], [0.645, 6.663, 3.262], [10.556, 2.275, 1.323], [5.51, 4.289, 2.086], [7.728, 6.611, 9.698], [6.519, 9.793, 5.743], [0.288, 4.898, 7.508], [10.48, 8.735, 4.517], [7.379, 1.374, 7.063], [9.763, 7.647, 1.361], [3.759, 5.042, 0.102], [1.275, 4.214, 9.905], [10.692, 7.61, 8.182], [2.696, 3.316, 7.46], [9.843, 0.404, 10.058], [0.036, 2.01, 7.17], [3.705, 1.78, 5.501], [7.418, 7.32, 6.949], [9.391, 10.111, 7.355], [5.287, 2.939, 7.174], [5.129, 0.288, 1.689], [2.942, 1.008, 3.061], [3.858, 9.437, 9.473], [1.536, 0.389, 5.214], [7.937, 2.887, 9.184], [7.034, 5.6, 4.293], [1.466, 6.721, 0.654], [7.956, 3.591, 0.972], [8.037, 8.49, 3.861], [5.466, 7.395, 8.753], [7.772, 0.068, 2.648], [5.384, 7.757, 4.836], [3.755, 2.595, 1.185], [2.584, 0.388, 0.574], [6.59, 5.078, 7.958], [3.981, 10.047, 4.658], [3.635, 0.996, 8.059], [7.394, 6.334, 1.654], [4.334, 8.959, 6.979]], "Si": [[6.827, 6.608, 8.355], [7.181, 2.679, 10.62], [0.063, 7.149, 4.695], [6.72, 10.728, 1.395], [4.996, 9.186, 5.534], [3.681, 1.06, 1.619], [3.018, 0.608, 4.613], [3.857, 2.243, 7.037], [4.641, 3.905, 0.78], [4.997, 8.913, 8.465], [0.244, 6.533, 1.661], [0.928, 6.437, 7.561]], "Ta": [[9.336, 10.005, 3.531], [1.056, 3.328, 8.333], [0.367, 0.692, 0.549], [8.038, 7.657, 0.539], [7.114, 3.292, 7.518], [7.216, 7.324, 5.02], [10.329, 9.315, 8.925], [2.457, 10.737, 9.212]], "Ti": [[0.104, 0.453, 6.351], [7.486, 10.417, 7.196]]}}, "run_times": ["a learned potential's quench at 7 K/ps in LAMMPS, 4 melts to a run, 4 runs (399 to 403 atoms): 2,616 to 2,755 s each on 4 vCPUs (Intel Xeon).", "a learned potential's quench of 6 small cells in LAMMPS (80 atoms): 174 s on 4 vCPUs (AMD EPYC).", "r²SCAN relaxation, 6 runs (80 to 84 atoms): 32 to 125 s each on 16 vCPUs (AMD EPYC, Intel Xeon).", "r²SCAN single point, 6 runs (80 to 84 atoms): 7 to 18 s each on 16 vCPUs (AMD EPYC, Intel Xeon).", "HSE06 single point, 6 runs (80 to 84 atoms): 19 to 54 s each on 16 vCPUs (AMD EPYC, Intel Xeon)."]}